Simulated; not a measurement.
{"series": "Adsorption of the compounds MCp2 on bare MgO(100)", "what_changes": "the central atom M", "about": "These values are gathered from the members' own records, and the series may have further members that aren't given here. A pair of members is compared in the methods that have both. The methods disagree on it if two put it in opposite orders, each by more than any stated margin, and it's otherwise too close to tell if one is within that margin. Signs are counted likewise. A percentage is null where the mean size is within the margin. Agreement between methods doesn't show that they're right.", "quantities": [{"quantity": "adsorption energy, in eV", "methods_and_checks": ["Plane-wave PAW DFT, with one adsorbate in a periodic slab's cell. A learned potential proposed the poses, r²SCAN+rVV10 relaxed the best, and the other functionals took its lowest structure, which they relaxed again on metals and left as it was elsewhere, so another form may be lower in them. Each value is for the lowest structure found in which the adsorbate stays whole, counted from the clean slab and the free adsorbate, and is negative for binding. A member that reacted in every start, or in effect in its lowest structure, is missing. Reactions weren't searched for and no barrier was calculated, so a member with no remark on a lower product may be only metastable too. Members can also differ in their cell, as each one's coverage shows, and unlike surfaces in their slab's thickness and in how fully they're ended."], "members": [{"member": "MgCp2", "note": "0.7 per nm²; no bond to the surface; its class is unchecked against measurements", "r²SCAN+rVV10": -0.58, "rev-vdW-DF2": -0.46, "RPBE-D3": -0.64, "HSE06-D3": -0.75, "ωB97M-V": -0.63}, {"member": "CoCp2", "note": "0.7 per nm²; no bond to the surface; its class is unchecked against measurements", "r²SCAN+rVV10": -0.57, "rev-vdW-DF2": -0.43, "RPBE-D3": -0.61, "HSE06-D3": -0.74, "ωB97M-V": -0.6}, {"member": "RuCp2", "note": "0.7 per nm²; no bond to the surface; its class is unchecked against measurements", "r²SCAN+rVV10": -0.58, "rev-vdW-DF2": -0.47, "RPBE-D3": -0.83, "HSE06-D3": -0.88, "ωB97M-V": -0.62}], "agreement": {"margin": 0.05, "all methods": {"on_each_member's_sign": {"agree": 3, "disagree": 0}, "on_each_pair's_order": {"agree": 0, "disagree": 0, "too_close_to_tell": 3}}, "rev-vdW-DF2 against r²SCAN+rVV10": {"on_each_member's_sign": {"agree": 3, "disagree": 0}, "on_each_pair's_order": {"agree": 0, "disagree": 0, "too_close_to_tell": 3}, "mean_difference": 0.123, "mean_absolute_difference_as_percent_of_the_mean_size": 21.4, "mean_absolute_difference_in_changes_between_members_as_percent_of_their_mean_size": null}, "RPBE-D3 against r²SCAN+rVV10": {"on_each_member's_sign": {"agree": 3, "disagree": 0}, "on_each_pair's_order": {"agree": 0, "disagree": 0, "too_close_to_tell": 3}, "mean_difference": -0.117, "mean_absolute_difference_as_percent_of_the_mean_size": 20.2, "mean_absolute_difference_in_changes_between_members_as_percent_of_their_mean_size": null}, "HSE06-D3 against r²SCAN+rVV10": {"on_each_member's_sign": {"agree": 3, "disagree": 0}, "on_each_pair's_order": {"agree": 0, "disagree": 0, "too_close_to_tell": 3}, "mean_difference": -0.213, "mean_absolute_difference_as_percent_of_the_mean_size": 37.0, "mean_absolute_difference_in_changes_between_members_as_percent_of_their_mean_size": null}, "ωB97M-V against r²SCAN+rVV10": {"on_each_member's_sign": {"agree": 3, "disagree": 0}, "on_each_pair's_order": {"agree": 0, "disagree": 0, "too_close_to_tell": 3}, "mean_difference": -0.04, "mean_absolute_difference_as_percent_of_the_mean_size": 6.9, "mean_absolute_difference_in_changes_between_members_as_percent_of_their_mean_size": null}}}]}